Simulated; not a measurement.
{"reaction": "RuH2(PF3)3 + SiH4 → RuH3(SiH3)(PF3)3", "what": "Oxidative addition in the gas: the metal inserts into the Si–H bond of SiH4.", "about": "One reaction of two uncharged molecules in the gas. The first is a precursor for atomic layer or chemical vapour deposition, a fragment of one or the product of its earlier exchanges, and the other a co-reactant, etchant, by-product or radical that it may meet. Such reactions run where doses overlap, and are only analogues of those on a surface. The reaction was listed by rule, so the same pair may react faster in another way, and its molecules may never have been made. Each is taken as a monomer, though some, such as BH3 and many of Al's, dimerise. Formulas show which atoms are joined, and no multiple bonds.", "method": {"program": "PySCF 2.15.1, in Gaussian basis sets with density fitting. Elements beyond Kr have scalar-relativistic core potentials, and lighter ones no relativity.", "search": "The learned potential OrbMol-v2 searched each molecule's shapes, conformers and spins. It sought the path from random guesses with the bonds half made, and by drawing the free molecules together, and followed each saddle down on both sides. Isomers of one complex are taken to interconvert freely.", "structures": "The lowest few forms of each molecule and the lowest path's saddles were relaxed in ωB97X-D3(BJ), in def2-TZVP with def2-SVP on C and H. So were that path's intermediates, and the reactants' complex and the deepest one where the potential binds them by over 34 kJ/mol, in one whole spin. That functional also gave the harmonic vibrations (by finite differences), the dipoles, the Mayer bond orders and the Hirshfeld charges, whose free atoms are spherical, spin-restricted Hartree–Fock ones. A structure that is marked as repeated is ωB97X-V's instead, as are its vibrations.", "energies": "Single points on those structures in def2-TZVPD, with no counterpoise correction. ωB97M-V is the main method, and each molecule has the spin that is lowest in it. Open shells are unrestricted, and so is a singlet saddle, pair's complex or molecule with a partly filled d shell, where ωB97X-D3(BJ) finds that lower. Those states were tested for stability only in that functional, from which the others start. The d⁰ molecules of Cr, Ru and Os were tested too, unless a doubt says otherwise, but are taken as open shells only where all four functionals prefer that by 8 kJ/mol or more, since exact exchange favours it. Other singlet molecules are restricted and untested. r²SCAN has no exact exchange, and usually puts barriers too low. Spin–orbit coupling is left out, but for the levels of free O, OH and halogen atoms, which are from separate first-order PBE0 runs in our DFT code.", "thermal_terms": "Ideal gases at 1 bar, of rigid rotors with unscaled harmonic vibrations, each in one conformer. The entropy of modes under about 100 cm⁻¹ is damped by Grimme's formula. All the methods share these terms.", "rates": "Transition-state theory from the free reactants over each saddle, with Eckart's tunnelling. That is in series with their meeting, as hard spheres 5 Å across, and with the products' parting, by detailed balance with such a meeting (or for a single product, with its falling apart at kT/h). They're forward rates, in the limit of high pressure, with any complex in a steady state. An error of 10 kJ/mol changes one eightfold at 300 °C. The shared entropies' error can be tenfold too, and isn't in the spread."}, "known_errors": ["Against measurements on small molecules, ωB97M-V missed three of our five marks. Its reaction enthalpies are off by 7 kJ/mol on average (8%) in 27 cases with no transition metal, which passed, and by 20 (24%) in 14 with one, which missed. Its 16 rates of abstraction are off threefold on average, which passed. Its 12 other rates are off twentyfold, and their changes between like cases by 106%, which missed. The worst are its only two of transition metals: Ti(NMe2)4 with NH3 is ten million times too slow, for no known reason, and Fe(CO)4 with H2, which changes spin, 20,000 times too fast. Its 20 activation energies are off by 7 kJ/mol (42%), which missed. In that order CCSD(T), which lacks that Ti case, is off by 6%, 16%, elevenfold, eightfold and 21%. Four more cases have no calculated rate. Nearly all the rates are of silanes and germanes, and none is of Mo, W, Ru, Rh or Ir, nor of an exchange between centres, a silylation, an addition to an oxo or a transfer of O.", "In 47 random cases with a rate, most of them small, a separate search from other random starts gave one over ten times higher in 1 (2%), by 300,000 times, and over ten times lower in 2.", "DFT refines only the potential's lowest saddle for a stage, unless that fails. "], "molecules": {"RuH2(PF3)3": {"spin": "singlet", "charges_e": ["Ru +0.06"], "dipole_D": 1.02, "symmetry_number": 1}, "SiH4": {"spin": "singlet", "reacting_bonds": ["Si–H 1.48 Å, order 0.96"], "charges_e": ["Si +0.29"], "dipole_D": 0.0, "symmetry_number": 12}, "RuH3(SiH3)(PF3)3": {"search": "This form is from a further search, which started from a like molecule's form. It's 14 kJ/mol under the first search's in ωB97M-V, from which the path was sought.", "spin": "singlet", "reacting_bonds": ["Ru–Si 2.42 Å, order 0.66", "Ru–H 1.64 Å, order 0.65"], "charges_e": ["Ru +0.01"], "dipole_D": 0.74, "symmetry_number": 3}}, "the_parted_bond_in_the_product": "Si–H 2.03 Å, order 0.23", "reaction_enthalpy_at_298_K_kJ_mol": {"ωB97M-V": -124.1, "PW6B95-D3(BJ)": -115.4, "PBE0-D3(BJ)": -128.7, "r²SCAN-D4": -124.2, "range": "13.3 kJ/mol, 11% of their mean size", "signs": "agree"}, "of_which_zero_point_kJ_mol": 9.2, "reaction_entropy_at_298_K_J_mol_K": -165.0, "ωB97M-V_reaction_free_energy_at_1_bar_kJ_mol": {"100 °C": -62.1, "200 °C": -45.0, "300 °C": -28.1, "400 °C": -11.3}, "paths": [{"whole_spin": "singlet", "tries": 64, "path": "The lowest found. A lower one may exist.", "stages": [{"repeated": "So it was repeated in ωB97X-V, which gave any structure and vibrations here.", "no_barrier": "On the potential the free reactants can fall together into an intermediate with both the old and the new bonds with no barrier. ωB97X-V single points at 25 places on that approach, from +4 to -95 kJ/mol over those molecules in their lowest spins (with the zero of the first run), show none over 4 kJ/mol, though one between two of them wouldn't show, and that functional and basis tend to bind more than ωB97M-V does."}, {"no_saddle_in_DFT": "The potential has one between an intermediate with both the old and the new bonds and the product. DFT converged no saddle from it.", "electronic_energy_of_the_potentials_saddle_over_the_free_reactants_kJ_mol": {"ωB97M-V": -109.0, "PW6B95-D3(BJ)": -96.7, "PBE0-D3(BJ)": -111.6, "r²SCAN-D4": -111.6, "range": "14.9 kJ/mol, 14% of their mean size", "signs": "agree"}}], "lowest_complexes_found": [{"what": "an intermediate with both the old and the new bonds", "enthalpy_over_the_free_reactants_at_298_K_kJ_mol": {"ωB97M-V": -124.2, "PW6B95-D3(BJ)": -115.5, "PBE0-D3(BJ)": -128.8, "r²SCAN-D4": -124.3, "range": "13.3 kJ/mol, 11% of their mean size", "signs": "agree"}, "entropy_at_298_K_J_mol_K": -163.2, "parting": ["Si–H 2.03 Å, order 0.22"], "forming": ["Ru–Si 2.42 Å, order 0.66", "Ru–H 1.64 Å, order 0.65"], "other_bonds_between_the_two": ["H–Si 2.03 Å, order 0.22", "H–Si 2.03 Å, order 0.23"], "charge_on_the_first_reactants_atoms_e": 0.1}]}], "rates": {"no_saddle": "The methods enter only by the reaction's free energy, so their agreement says nothing of the rate's error.", "°C": [100, 200, 300, 400], "log10_rate_constant_cm3_per_molecule_and_s": {"hard spheres": [-9.4, -9.3, -9.3, -9.3]}, "ωB97M-V_log10_chance_per_collision": [0.0, 0.0, 0.0, 0.0], "ωB97M-V_limited_at_300_°C_by": "the reactants' meeting, so this is only a ceiling, and the need to line up can make the real rate far lower"}, "doubts": ["A single product has to lose its energy in collisions, so at a reactor's low pressure the rate can be far lower, or the product may fall apart in another way.", "Some of these results are doubtful; see the notes after them."], "notes_on_the_results": {"doubts": ["A stage of the singlet path has no saddle in DFT, and its rate takes that stage to be no bottleneck."]}, "run_times": ["search over shapes, conformers and spins, with the learned potential OrbMol-v2, 3 runs (5 to 20 atoms): 13 to 57 s each on 4 vCPUs (Intel Xeon).", "ωB97X-D3(BJ) relaxations and vibrations, and single points in four functionals, in PySCF, 3 runs (15 to 20 atoms): 2,512 to 6,107 s each on 32 vCPUs (AMD EPYC).", "ωB97X-D3(BJ) relaxations and vibrations, and single points in four functionals, in PySCF (5 atoms): 24 s on 4 vCPUs (AMD EPYC).", "search for a reaction's path, with the learned potential OrbMol-v2 (20 atoms): 273 s on 16 vCPUs (Intel Xeon).", "ωB97X-D3(BJ) single points along a path, and a saddle search from its top, in PySCF (20 atoms): 34,232 s on 32 vCPUs (Intel Xeon).", "ωB97X-V single points along a path, in PySCF (20 atoms): 5,418 s on 32 vCPUs (Intel Xeon).", "ωB97X-D3(BJ) saddle search and vibrations, and single points in four functionals, in PySCF (20 atoms): 16,288 s on 32 vCPUs (AMD EPYC).", "ωB97X-D3(BJ) relaxation of a complex, its vibrations, and single points in four functionals, in PySCF (20 atoms): 6,864 s on 32 vCPUs (AMD EPYC)."]}